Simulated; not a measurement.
{"series": "Adsorption of compounds of Zr on TiN(111), with a full layer of O in the places of the next N, and H on one O in three", "what_changes": "the ligands", "about": "These values are gathered from the members' own records, and the series may have further members that aren't given here. A pair of members is compared in the methods that have both. The methods disagree on it if two put it in opposite orders, each by more than any stated margin, and it's otherwise too close to tell if one is within that margin. Signs are counted likewise. A percentage is null where the mean size is within the margin. Agreement between methods doesn't show that they're right.", "quantities": [{"quantity": "adsorption energy, in eV", "methods_and_checks": ["Plane-wave PAW DFT, with one adsorbate in a periodic slab's cell. A learned potential proposed the poses, r²SCAN+rVV10 relaxed the best, and the other functionals took its lowest structure, which they relaxed again on metals and left as it was elsewhere, so another form may be lower in them. Each value is for the lowest structure found in which the adsorbate stays whole, counted from the clean slab and the free adsorbate, and is negative for binding. A member that reacted in every start, or in effect in its lowest structure, is missing. Reactions weren't searched for and no barrier was calculated, so a member with no remark on a lower product may be only metastable too. Members can also differ in their cell, as each one's coverage shows, and unlike surfaces in their slab's thickness and in how fully they're ended."], "members": [{"member": "ZrCl4", "note": "1.1 per nm²; Zr bonded to the surface's O at 2.04 Å, hydrogen-bonded; its class is unchecked against measurements", "r²SCAN+rVV10": -1.35, "rev-vdW-DF2": -1.15, "vdW-DF2": -0.93}, {"member": "Zr(NMe2)4", "note": "0.6 per nm²; no bond to the surface; the search also met a lower product of a reaction, at -3.80 eV in r²SCAN+rVV10; its class is unchecked against measurements", "r²SCAN+rVV10": -0.92, "vdW-DF2": -1.04}, {"member": "ZrCp(NMe2)3", "note": "0.6 per nm²; no bond to the surface; the search also met a lower product of a reaction, at -1.97 eV in r²SCAN+rVV10; its class is unchecked against measurements", "r²SCAN+rVV10": -0.99, "vdW-DF2": -1.07}, {"member": "Zr(NEtMe)4", "note": "0.6 per nm²; no bond to the surface; the search also met a lower product of a reaction, at -3.36 eV in r²SCAN+rVV10; its class is unchecked against measurements", "r²SCAN+rVV10": -1.15, "vdW-DF2": -1.1}], "agreement": {"margin": 0.05, "all methods": {"on_each_member's_sign": {"agree": 4, "disagree": 0}, "on_each_pair's_order": {"agree": 1, "disagree": 3, "too_close_to_tell": 2}}, "vdW-DF2 against r²SCAN+rVV10": {"on_each_member's_sign": {"agree": 4, "disagree": 0}, "on_each_pair's_order": {"agree": 1, "disagree": 3, "too_close_to_tell": 2}, "mean_difference": 0.0675, "mean_absolute_difference_as_percent_of_the_mean_size": 15.2, "mean_absolute_difference_in_changes_between_members_as_percent_of_their_mean_size": 120.7}}}]}